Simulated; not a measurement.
{"formula": "Na2U3Po6", "space_group": "C2/m", "property": "orbital make-up of the electronic states", "method": {"name": "r²SCAN+rVV10, with Löwdin's projections of the states", "program": "our DFT code", "known_error": "In our tests on 61 crystals, our DFT code and VASP agreed within 0.05 eV on a centre and 1 point on a share nine times in ten, but another choice of orbitals often changes a share by 10 to 60% of itself, and typically moves a centre by 0.1 eV, or by 0.3 for an early metal's d and 0.7 for a metal's p."}, "notes": ["Our DFT code projects the states on free atoms' orbitals, made orthogonal by Löwdin's method, and our own script averages over energy, so counts and shares are approximate.", "A shell's centre is the mean energy of the middle 80% of its filled states, over all its element's atoms, and its marks are the means around their 10% and 90% points. Its count includes its share of the bonds, so a formally empty shell has one too.", "Energies are from the Fermi level, and states are counted down to −12 eV, or −17 for U 6d and Po 6p. A shell may have gaps between its marks, so its centre is a mean and needn't be a level. Weight in a distant band can pull a mark far out, and the centre too.", "In reality the 5f states of U are much changed by spin–orbit coupling and by correlation, which are left out, so their figures are only a rough guide.", "Densities of states are of both spins, and are converged to about 5%, except beside narrow peaks and in dips. Those at the Fermi level are averaged over about 0.1 eV, so beside a steep edge they take in its tail.", "The rest of the states lies in shells that aren't named, such as most elements' outer s, or in no orbital, as between the atoms. Most metals' empty p shells aren't projected on, so their neighbours' counts and shares take in part of that weight.", "The d shell of U is wide enough to take in part of the neighbours' states, so its weight in the filled states and at the Fermi level can be too high.", "These states are calculated without spin–orbit coupling, which would split Po 6p.", "The remaining notes are on the crystal's structure and ground state.", "Nearly all the compounds of Po from which the hull is built are copies of like elements' compounds, so a missing competing phase is likelier than usual.", "A partly filled 5f shell has several states in r²SCAN, and a calculation can end in one that is up to 0.1 eV per atom above the lowest, with another gap and another ranking of the magnetic orders. In our tests, r²SCAN's volumes for metals with moments on uranium ran from 4% too small to 7% too large.", "DFT can miss strong correlation in the 5f bands of uranium, so the real states at the Fermi level may be quite different.", "r²SCAN+rVV10 can give a metal moments that are too large, or that the real one lacks, and can choose the wrong order."], "caution": "The crystal's structure or ground state is in some doubt; see the notes after the results.", "structure": {"cell": {"a": 7.798, "b": 13.494, "c": 8.1, "beta": 108.81}, "sites": [["Na", "4g", 0, 0.1659, 0], ["U", "2c", 0, 0, 0.5], ["U", "4h", 0, 0.3319, 0.5], ["Po", "4i", 0.2563, 0, 0.2545], ["Po", "8j", 0.252, 0.1641, 0.7477]], "relaxed_in": "r²SCAN+rVV10", "starting_structure": "a guess, made by putting other elements into another crystal's structure, with its cell estimated from like compounds, by learned potentials and a fit to DFT's volumes"}, "values": {"filled_shells": {"U 6d": {"electrons_per_atom": 2.2, "centre_eV": -3.01, "lower_mark_eV": -10.1, "upper_mark_eV": -1.4}, "U 5f": {"electrons_per_atom": 3.0, "centre_eV": -0.67, "lower_mark_eV": -1.8, "upper_mark_eV": -0.3}, "Po 6p": {"electrons_per_atom": 4.5, "centre_eV": -2.36, "lower_mark_eV": -3.6, "upper_mark_eV": -1.4}}, "states_at_the_fermi_level_per_eV_per_atom": 0.48, "mean_states_per_eV_per_atom_in_ranges_from_the_fermi_level": {"−1.5 to 0 eV": 0.75, "−0.3 to 0 eV": 0.46, "0 to 0.3 eV": 0.3, "0 to 1.5 eV": 0.8}, "shares_at_the_fermi_level_percent": {"U 5f": 67, "Po 6p": 20, "U 6d": 11, "the rest": 2}, "states_at_the_fermi_level_per_eV_per_atom_of_its_element": {"U 6d": 0.19, "U 5f": 1.18, "Po 6p": 0.18}}, "ground_state": {"method": "r²SCAN+rVV10", "program": "our DFT code", "energy_above_hull_meV_per_atom": 23, "magnetic_order": "ferromagnetic", "kind_of_order_is_decided_in_this_method": false}, "notes_on_the_results": {"notes": ["Within 1.5 eV of the Fermi level the density of states, per eV and atom and averaged over about 0.1 eV, is highest (2.53) at +1.10 eV. It stays above half of that from +0.93 to +1.28 eV. Within 1.5 eV of the Fermi level it is lowest (0.008) at +0.40 eV.", "The remaining notes are on the crystal's structure and ground state.", "The ground state's moments on uranium are the spins alone, without the orbital moments that spin–orbit coupling brings. The real moments on uranium, and their order, may be quite different, and in many such metals they vanish.", "The magnetic order is undecided, since the lowest states are too close to rank with confidence."]}, "run_times": {"this_property": ["Our DFT code, r²SCAN+rVV10 single point with density of states (11 atoms, 180 k-points, 900-point k-mesh for the density of states, spin-polarised): 2.4 min on 16 vCPUs (AMD EPYC)."]}}